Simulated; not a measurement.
{"formula": "ScNb4Mn5", "space_group": "P4/mmm", "property": "plasma frequency and Fermi velocity", "method": {"name": "r²SCAN", "program": "The DFT code and BoltzTraP2 26.3.1", "known_error": "In our tests on 28 metals, its plasma frequencies missed the measured ones by 13% in the median and were mostly too high, most of all in the magnets Fe and FeSn, at 1.7 and 2.6 times the measured."}, "notes": ["BoltzTraP2 interpolated the bands from 891 irreducible k-points. The sums over the Fermi surface are at 300 K, without spin–orbit coupling. The plasma frequency is Drude's, unscreened. All electrons are taken to have one mean free path λ, which isn't calculated. Correlations that make electrons heavier are left out.", "These are the figures of the magnetic order that is given, and can change much with that order.", "The remaining notes are on the crystal's structure and ground state.", "r²SCAN can give a metal moments that are too large, or that the real one lacks, and can choose the wrong order.", "r²SCAN's large moments on Mn made several metals' volumes over 5% too large in our tests."], "values": {"plasma_frequency_eV": 3.72, "rms_fermi_velocity_1e5_m_per_s": 3.46, "resistivity_times_mean_free_path_1e-16_ohm_m2": 14.1, "lowest_plasma_frequency_eV": 1.98, "highest_plasma_frequency_eV": 4.33, "resistivity_times_mean_free_path_along_best_axis_1e-16_ohm_m2": 10.6, "resistivity_times_mean_free_path_along_worst_axis_1e-16_ohm_m2": 41.9, "spin_polarisation_of_current_percent": 9}, "structure": {"cell": {"a": 3.065, "c": 16.449}, "sites": [["Sc", "1a", 0, 0, 0], ["Nb", "2g", 0, 0, 0.2227], ["Nb", "2g", 0, 0, 0.4078], ["Mn", "1d", 0.5, 0.5, 0.5], ["Mn", "2h", 0.5, 0.5, 0.1218], ["Mn", "2h", 0.5, 0.5, 0.3141]], "relaxed_in": "r²SCAN", "starting_structure": "a guess, made by putting other elements into a known structure and scaling its cell"}, "ground_state": {"method": "r²SCAN", "program": "dft", "energy_above_hull_meV_per_atom": 104, "magnetic_order": "ferromagnetic"}, "notes_on_the_results": {"notes": ["The plasma frequency is 4.33 eV in the ab plane and 1.98 along c, with a root mean square of 3.72.", "The resistivity times λ is 10.6 × 10⁻¹⁶ Ω m² in the ab plane and 41.9 along c, with a harmonic mean of 14.1.", "The mean plasma frequency is 2.75 eV for the majority spin and 2.50 eV for the minority spin, which add in squares. In these sums the two spins have 0.24 and 0.44 states per eV and atom, with root-mean-square velocities of 4.28 and 2.90 × 10⁵ m/s. With one relaxation time, the current's spin polarisation is 9%, in favour of the majority spin."]}, "run_times": {"this_property": ["r²SCAN single point with band energies, 8 runs (10 atoms, 576 k-points, spin-polarised): from 18 s (bands at 63 k-points) to 36 s (bands at 320 k-points) on 16 vCPUs (AMD EPYC), summing to 3.7 min.", "BoltzTraP2, band interpolation and Boltzmann transport, 4 runs (10 atoms): from 6 s (16 bands, 63 irreducible k-points) to 11 s (18 bands, 891 irreducible k-points) on 4 vCPUs (AMD EPYC), summing to 30 s.", "Together these used 61 vCPU-minutes."]}}